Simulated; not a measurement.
{"formula": "Ti6NbIr5", "space_group": "Immm", "property": "orbital make-up of the electronic states", "method": {"name": "r²SCAN, with Löwdin's projections of the states", "program": "our DFT code", "known_error": "In our tests on 61 crystals, our DFT code and VASP agreed within 0.05 eV on a centre and 1 point on a share nine times in ten, but another choice of orbitals often changes a share by 10 to 60% of itself, and typically moves a centre by 0.1 eV, or by 0.3 for an early metal's d and 0.7 for a metal's p."}, "notes": ["Our DFT code projects the states on free atoms' orbitals, made orthogonal by Löwdin's method, and our own script averages over energy, so counts and shares are approximate.", "A shell's centre is the mean energy of the middle 80% of its filled states, over all its element's atoms, and its marks are the means around their 10% and 90% points. Its count includes its share of the bonds, so a formally empty shell has one too.", "Energies are from the Fermi level, and states are counted down to −12 eV, or −17 for Ti 3d and Nb 4d. A shell may have gaps between its marks, so its centre is a mean and needn't be a level. Weight in a distant band can pull a mark far out, and the centre too.", "Densities of states are of both spins, and are converged to about 5%, except beside narrow peaks and in dips. Those at the Fermi level are averaged over about 0.1 eV, so beside a steep edge they take in its tail.", "The rest of the states lies in shells that aren't named, such as most elements' outer s, or in no orbital, as between the atoms. Most metals' empty p shells aren't projected on, so their neighbours' counts and shares take in part of that weight.", "These states are calculated without spin–orbit coupling, which would split Ir 5d."], "caution": "The crystal's structure or ground state is in some doubt; see the notes after the results.", "values": {"filled_shells": {"Ti 3d": {"electrons_per_atom": 2.8, "centre_eV": -2.86, "lower_mark_eV": -5.3, "upper_mark_eV": -0.7}, "Nb 4d": {"electrons_per_atom": 4.7, "centre_eV": -1.98, "lower_mark_eV": -4.7, "upper_mark_eV": -0.7}, "Ir 5d": {"electrons_per_atom": 8.0, "centre_eV": -3.88, "lower_mark_eV": -5.4, "upper_mark_eV": -2.1}}, "states_at_the_fermi_level_per_eV_per_atom": 0.45, "mean_states_per_eV_per_atom_in_ranges_from_the_fermi_level": {"−1.5 to 0 eV": 0.61, "−0.3 to 0 eV": 0.39, "0 to 0.3 eV": 0.66, "0 to 1.5 eV": 1.48}, "shares_at_the_fermi_level_percent": {"Ti 3d": 56, "Ir 5d": 25, "Nb 4d": 5, "the rest": 15}, "states_at_the_fermi_level_per_eV_per_atom_of_its_element": {"Ti 3d": 0.5, "Nb 4d": 0.27, "Ir 5d": 0.27}}, "structure": {"cell": {"a": 4.321, "b": 6.446, "c": 12.98}, "sites": [["Ti", "4g", 0, 0.2472, 0], ["Ti", "8l", 0, 0.2524, 0.3331], ["Nb", "2b", 0, 0.5, 0.5], ["Ir", "2c", 0.5, 0.5, 0], ["Ir", "4i", 0, 0, 0.1728], ["Ir", "4j", 0.5, 0, 0.3364]], "relaxed_in": "r²SCAN", "starting_structure": "a guess, made by putting other elements into another crystal's structure, and relaxing or resizing it with learned potentials"}, "ground_state": {"method": "r²SCAN", "program": "our DFT code", "energy_above_hull_meV_per_atom": 0, "magnetic_order": "none"}, "notes_on_the_results": {"notes": ["Within 1.5 eV of the Fermi level the density of states, per eV and atom and averaged over about 0.1 eV, is highest (1.84) at +1.20 eV. Within 1.5 eV of the Fermi level it is lowest (0.35) at −0.40 eV.", "The remaining notes are on the crystal's structure and ground state.", "Learned potentials relaxed some other structures of this formula and put them higher, and DFT didn't calculate them, so one may still be lower."]}, "run_times": {"this_property": ["Our DFT code, r²SCAN single point with density of states (12 atoms, 9×9×9 k-mesh, 16×16×16 k-mesh for the density of states): 67 s on 16 vCPUs (AMD EPYC)."]}}